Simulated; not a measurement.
{"formula": "NiVSe2", "space_group": "P2_1/c", "property": "altermagnetism and spin splitting", "method": {"name": "r²SCAN+rVV10", "program": "dft", "known_error": "Its classing of a given order agreed with a second analysis for all 137 antiferromagnets in our tests, so it is as sure as the calculated order and structure."}, "notes": ["The remaining notes are on the crystal's structure and ground state.", "r²SCAN+rVV10 can choose the wrong magnetic order, or give one to a crystal that really has none."], "caution": "The crystal's structure or ground state is in some doubt; see the notes after the results.", "values": {"is_altermagnet": false, "largest_spin_moment_within_a_sphere_μB": 1.21, "best_other_order_less_best_altermagnet_meV_per_magnetic_atom": -19}, "structure": {"cell": {"a": 7.479, "b": 5.879, "c": 7.534, "beta": 118.45}, "sites": [["Ni", "4e", 0.1297, 0.1431, 0.0596], ["V", "4e", 0.0295, 0.527, 0.8191], ["Se", "4e", 0.2102, 0.7436, 0.1413], ["Se", "4e", 0.3108, 0.2441, 0.3986]], "relaxed_in": "r²SCAN+rVV10", "starting_structure": "a guess, made by putting other elements into a known structure and scaling its cell"}, "ground_state": {"method": "r²SCAN+rVV10", "program": "dft", "energy_above_hull_meV_per_atom": 97, "magnetic_order": "antiferromagnetic"}, "notes_on_the_results": {"notes": ["In the calculated order, spins are opposed in all of the V–V pairs at 2.98 Å and in all at 3.08 Å. The real crystal's pattern can be another.", "It isn't an altermagnet, since an inversion takes one spin's atoms to the other's, which makes the two spins' bands the same at every k-point. Of the orders that were searched, the best altermagnet lies 19 meV per V higher. That compares the best order of each sort on the structure and k-points of the search's rougher runs, and so leaves out what each gains by relaxing.", "The remaining notes are on the crystal's structure and ground state.", "Calculated moments can open a gap as narrow as this crystal's in one that is really a metal, as r²SCAN's do in TaSe₂, though a real gap may also be wider."]}}